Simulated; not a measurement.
{"reaction": "WO2Cl2 + GeH4 → W(GeH3O)(OH)Cl2", "what": "[3+2] addition in the gas: the H–GeH3 bond of GeH4 splits between two oxo ligands, which reduces the W.", "about": "One reaction of two uncharged molecules in the gas. The first is a precursor for atomic layer or chemical vapour deposition, a fragment of one or the product of its earlier exchanges, and the other a co-reactant, etchant, by-product or radical that it may meet. Such reactions run where doses overlap, and are only analogues of those on a surface. The reaction was listed by rule, so the same pair may react faster in another way, and its molecules may never have been made. Each is taken as a monomer, though some, such as BH3 and many of Al's, dimerise. Formulas show which atoms are joined, and no multiple bonds.", "method": {"program": "PySCF 2.15.1, in Gaussian basis sets with density fitting. Elements beyond Kr have scalar-relativistic core potentials, and lighter ones no relativity.", "search": "The learned potential OrbMol-v2 searched each molecule's shapes, conformers and spins. It sought the path from random guesses with the bonds half made, and by drawing the free molecules together, and followed each saddle down on both sides. Isomers of one complex are taken to interconvert freely.", "structures": "The lowest few forms of each molecule and the lowest path's saddles were relaxed in ωB97X-D3(BJ), in def2-TZVP with def2-SVP on C and H. So were that path's intermediates, and the reactants' complex and the deepest one where the potential binds them by over 34 kJ/mol, in one whole spin. That functional also gave the harmonic vibrations (by finite differences), the dipoles, the Mayer bond orders and the Hirshfeld charges, whose free atoms are spherical, spin-restricted Hartree–Fock ones.", "energies": "Single points on those structures in def2-TZVPD, with no counterpoise correction. ωB97M-V is the main method, and each molecule has the spin that is lowest in it. Open shells are unrestricted, and so is a singlet saddle, pair's complex or molecule with a partly filled d shell, where ωB97X-D3(BJ) finds that lower. Those states were tested for stability only in that functional, from which the others start. The d⁰ molecules of Cr, Ru and Os were tested too, unless a doubt says otherwise, but are taken as open shells only where all four functionals prefer that by 8 kJ/mol or more, since exact exchange favours it. Other singlet molecules are restricted and untested. r²SCAN has no exact exchange, and usually puts barriers too low. Spin–orbit coupling is left out, but for the levels of free O, OH and halogen atoms, which are from separate first-order PBE0 runs in our DFT code.", "CCSD(T)": "On restricted Hartree–Fock orbitals with a frozen core, in def2-TZVPP, plus MP2's change on going to def2-QZVPP. It isn't extrapolated to a complete basis. Transition metals' outer s and p shells, and the d shells of Ga to Br and In to I, are correlated in these valence bases with no counterpoise correction, which overbinds their saddles and complexes (by up to 26 kJ/mol, or 39%, in a few tests in MP2).", "thermal_terms": "Ideal gases at 1 bar, of rigid rotors with unscaled harmonic vibrations, each in one conformer. The entropy of modes under about 100 cm⁻¹ is damped by Grimme's formula. All the methods share these terms.", "rates": "Transition-state theory from the free reactants over each saddle, with Eckart's tunnelling. That is in series with their meeting, as hard spheres 5 Å across, and with the products' parting, by detailed balance with such a meeting (or for a single product, with its falling apart at kT/h). They're forward rates, in the limit of high pressure, with any complex in a steady state. An error of 10 kJ/mol changes one eightfold at 300 °C. The shared entropies' error can be tenfold too, and isn't in the spread."}, "known_errors": ["Against measurements on small molecules, ωB97M-V missed three of our five marks. Its reaction enthalpies are off by 7 kJ/mol on average (8%) in 27 cases with no transition metal, which passed, and by 20 (24%) in 14 with one, which missed. Its 16 rates of abstraction are off threefold on average, which passed. Its 12 other rates are off twentyfold, and their changes between like cases by 106%, which missed. The worst are its only two of transition metals: Ti(NMe2)4 with NH3 is ten million times too slow, for no known reason, and Fe(CO)4 with H2, which changes spin, 20,000 times too fast. Its 20 activation energies are off by 7 kJ/mol (42%), which missed. In that order CCSD(T), which lacks that Ti case, is off by 6%, 16%, elevenfold, eightfold and 21%. Four more cases have no calculated rate. Nearly all the rates are of silanes and germanes, and none is of Mo, W, Ru, Rh or Ir, nor of an exchange between centres, a silylation, an addition to an oxo or a transfer of O.", "In 47 random cases with a rate, most of them small, a separate search from other random starts gave one over ten times higher in 1 (2%), by 300,000 times, and over ten times lower in 2.", "DFT refines only the potential's lowest saddle for a stage, unless that fails. "], "molecules": {"WO2Cl2": {"spin": "singlet", "charges_e": ["W +0.78"], "dipole_D": 1.84, "symmetry_number": 2}, "GeH4": {"spin": "singlet", "reacting_bonds": ["H–Ge 1.53 Å, order 0.96"], "dipole_D": 0.0, "symmetry_number": 12}, "W(GeH3O)(OH)Cl2": {"spin": "triplet", "other_spins_over_it_kJ_mol": {"singlet": {"ωB97M-V": 19.6, "PW6B95-D3(BJ)": 17.4, "PBE0-D3(BJ)": 27.4, "r²SCAN-D4": 18.5}}, "reacting_bonds": ["H–O 0.97 Å, order 0.94", "Ge–O 1.81 Å, order 0.86"], "charges_e": ["W +0.60", "Ge +0.41"], "dipole_D": 3.12, "symmetry_number": 1}}, "the_parted_bond_in_the_product": "H–Ge 4.92 Å, order 0.00", "reaction_enthalpy_at_298_K_kJ_mol": {"ωB97M-V": 54.0, "PW6B95-D3(BJ)": 74.2, "PBE0-D3(BJ)": 68.1, "r²SCAN-D4": 102.7, "CCSD(T)": 105.3, "range": "51.3 kJ/mol, 63% of their mean size", "signs": "agree"}, "of_which_zero_point_kJ_mol": 11.7, "reaction_entropy_at_298_K_J_mol_K": -105.0, "ωB97M-V_reaction_free_energy_at_1_bar_kJ_mol": {"100 °C": 94.3, "200 °C": 106.4, "300 °C": 118.4, "400 °C": 130.4}, "paths": [{"whole_spin": "singlet", "tries": 192, "path": "The lowest found. A lower one may exist.", "stages": [{"saddle_between": "the reactants' complex and the product, by descents in DFT", "imaginary_mode_cm-1": "643i", "enthalpy_over_the_free_reactants_at_298_K_kJ_mol": {"ωB97M-V": 220.5, "PW6B95-D3(BJ)": 200.5, "PBE0-D3(BJ)": 194.1, "r²SCAN-D4": 195.6, "CCSD(T)": 210.8, "range": "26.4 kJ/mol, 13% of their mean size", "signs": "agree"}, "of_which_zero_point_kJ_mol": 2.3, "entropy_at_298_K_J_mol_K": -145.1, "parting": ["H–Ge 1.99 Å, order 0.31"], "forming": ["H–O 1.09 Å, order 0.67", "Ge–O 2.11 Å, order 0.52"], "other_bonds_between_the_two": ["W–Ge 3.48 Å, order 0.28"], "charge_on_the_first_reactants_atoms_e": -0.11, "structure_Å": "W 0.00 0.00 0.00; Cl -0.82 -1.95 0.75; Cl 1.20 1.29 1.39; O 0.86 -0.23 -1.52; O -1.23 0.95 -0.91; Ge 0.32 0.48 -3.43; H 0.33 -0.94 -4.03; H -0.93 0.97 -1.96; H 1.67 1.18 -3.61; H -0.73 1.30 -4.24"}]}, {"whole_spin": "triplet", "tries": 240, "path": "None was found, which doesn't show that the reaction is slow."}], "rates": {"whole_spin": "singlet", "caution": "Some of these results are doubtful; see the notes after them.", "°C": [100, 200, 300, 400], "log10_rate_constant_cm3_per_molecule_and_s": {"ωB97M-V": [-44.8, -38.2, -33.8, -30.8], "PW6B95-D3(BJ)": [-42.0, -36.0, -32.0, -29.2], "PBE0-D3(BJ)": [-41.1, -35.3, -31.4, -28.7], "r²SCAN-D4": [-41.3, -35.4, -31.6, -28.8], "CCSD(T)": [-43.4, -37.1, -33.0, -30.0], "range": [3.7, 2.9, 2.4, 2.1]}, "ωB97M-V_log10_chance_per_collision": [-35.3, -28.7, -24.4, -21.3], "ωB97M-V_limited_at_300_°C_by": "a saddle", "ωB97M-V_tunnelling_factor_at_the_highest_saddle": [1.3, 1.2, 1.1, 1.1], "notes_on_the_results": {"caution": ["The triplet path has no rate, and may lie lower, so the real rate may be far higher than the one given."]}}, "doubts": ["A single product has to lose its energy in collisions, so at a reactor's low pressure the rate can be far lower, or the product may fall apart in another way.", "An open 5d shell has strong spin–orbit coupling, which is left out, and can move these energies by tens of kJ/mol.", "Some of these results are doubtful; see the notes after them."], "notes_on_the_results": {"doubts": ["The rate is the singlet path's, which the products in their lowest spins can reach only by a change of spin. That crossing wasn't calculated, and can make it far slower, unless they can first form in that spin at little cost.", "The triplet path has no rate, and may lie lower, so the real rate may be far higher than the one given."]}, "run_times": ["search over shapes, conformers and spins, with the learned potential OrbMol-v2, 3 runs (5 to 10 atoms): 10 to 37 s each on 4 vCPUs (Intel Xeon).", "ωB97X-D3(BJ) relaxations and vibrations, and single points in four functionals, in PySCF (5 atoms): 180 s on 8 vCPUs (AMD EPYC).", "ωB97X-D3(BJ) relaxations and vibrations, and single points in four functionals, in PySCF (5 atoms): 24 s on 4 vCPUs (AMD EPYC).", "ωB97X-D3(BJ) relaxations and vibrations, and single points in four functionals, in PySCF (10 atoms): 3,051 s on 16 vCPUs (Intel Xeon).", "search for a reaction's path, with the learned potential OrbMol-v2, 4 runs (10 atoms): 193 to 658 s each on 16 vCPUs (AMD EPYC).", "ωB97X-D3(BJ) saddle search and vibrations, and single points in four functionals, in PySCF (10 atoms): 1,921 s on 8 vCPUs (AMD EPYC).", "CCSD(T) in a triple-zeta basis, and MP2 in that and a quadruple-zeta one, in PySCF (10 atoms): 1,138 s on 16 vCPUs (AMD EPYC).", "CCSD(T) in a triple-zeta basis, and MP2 in that and a quadruple-zeta one, in PySCF (5 atoms): 248 s on 8 vCPUs (AMD EPYC).", "CCSD(T) in a triple-zeta basis, and MP2 in that and a quadruple-zeta one, in PySCF (5 atoms): 44 s on 4 vCPUs (AMD EPYC).", "CCSD(T) in a triple-zeta basis, and MP2 in that and a quadruple-zeta one, in PySCF (10 atoms): 7,412 s on 32 vCPUs (Intel Xeon)."]}